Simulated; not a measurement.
{"series": "Reactions of HfH2(CH3O)2 in the gas: exchange at Hf–CH3O", "what_changes": "the other molecule", "about": "These values are gathered from the members' own records, and the series may have further members that aren't given here. A pair of members is compared in the methods that have both. The methods disagree on it if two put it in opposite orders, each by more than any stated margin, and it's otherwise too close to tell if one is within that margin. Signs are counted likewise. A percentage is null where the mean size is within the margin. Agreement between methods doesn't show that they're right.", "quantities": [{"quantity": "the reaction's enthalpy at 298 K, in kJ/mol", "methods_and_checks": ["Single points in def2-TZVPD in PySCF, on ωB97X-D3(BJ) structures (or in a few cases ωB97X-V's) that the learned potential OrbMol-v2 proposed, with harmonic thermal terms. Each is one reaction of free molecules in the gas, which was listed by rule, and the pair may react faster in another way. Against measurements on small molecules, ωB97M-V missed three of our five marks. Its reaction enthalpies are off by 7 kJ/mol on average (8%) in 27 cases with no transition metal, which passed, and by 20 (24%) in 14 with one, which missed. Its 16 rates of abstraction are off threefold on average, which passed. Its 12 other rates are off twentyfold, and their changes between like cases by 106%, which missed. The worst are its only two of transition metals: Ti(NMe2)4 with NH3 is ten million times too slow, for no known reason, and Fe(CO)4 with H2, which changes spin, 20,000 times too fast. Its 20 activation energies are off by 7 kJ/mol (42%), which missed. In that order CCSD(T), which lacks that Ti case, is off by 6%, 16%, elevenfold, eightfold and 21%. Four more cases have no calculated rate. Nearly all the rates are of silanes and germanes, and none is of Mo, W, Ru, Rh or Ir, nor of an exchange between centres, a silylation, an addition to an oxo or a transfer of O."], "members": [{"member": "HfH2(CH3O)2 + AlH3 → HfH3(CH3O) + AlH2(CH3O)", "note": "Its own record has doubts.", "ωB97M-V": 65.6, "PW6B95-D3(BJ)": 68.7, "PBE0-D3(BJ)": 69.1, "r²SCAN-D4": 68.6}, {"member": "HfH2(CH3O)2 + BH3 → HfH3(CH3O) + BH2OCH3", "note": "Its own record has doubts.", "ωB97M-V": 47.1, "PW6B95-D3(BJ)": 46.7, "PBE0-D3(BJ)": 46.2, "r²SCAN-D4": 51.2}, {"member": "HfH2(CH3O)2 + H2 → HfH3(CH3O) + CH3OH", "ωB97M-V": 194.7, "PW6B95-D3(BJ)": 199.0, "PBE0-D3(BJ)": 192.0, "r²SCAN-D4": 205.6}, {"member": "HfH2(CH3O)2 + SiH4 → HfH3(CH3O) + SiH3OCH3", "ωB97M-V": 118.9, "PW6B95-D3(BJ)": 124.1, "PBE0-D3(BJ)": 123.7, "r²SCAN-D4": 126.5}], "agreement": {"margin": 4.0, "all methods": {"on_each_member's_sign": {"agree": 4, "disagree": 0}, "on_each_pair's_order": {"agree": 6, "disagree": 0}}, "PW6B95-D3(BJ) against ωB97M-V": {"on_each_member's_sign": {"agree": 4, "disagree": 0}, "on_each_pair's_order": {"agree": 6, "disagree": 0}, "mean_difference": 3.05, "mean_absolute_difference_as_percent_of_the_mean_size": 3.0, "mean_absolute_difference_in_changes_between_members_as_percent_of_their_mean_size": 3.6}, "PBE0-D3(BJ) against ωB97M-V": {"on_each_member's_sign": {"agree": 4, "disagree": 0}, "on_each_pair's_order": {"agree": 6, "disagree": 0}, "mean_difference": 1.18, "mean_absolute_difference_as_percent_of_the_mean_size": 2.8, "mean_absolute_difference_in_changes_between_members_as_percent_of_their_mean_size": 5.4}, "r²SCAN-D4 against ωB97M-V": {"on_each_member's_sign": {"agree": 4, "disagree": 0}, "on_each_pair's_order": {"agree": 6, "disagree": 0}, "mean_difference": 6.4, "mean_absolute_difference_as_percent_of_the_mean_size": 6.0, "mean_absolute_difference_in_changes_between_members_as_percent_of_their_mean_size": 5.5}}}, {"quantity": "the enthalpy of the fastest path's highest saddle over the free reactants at 298 K, in kJ/mol", "methods_and_checks": ["Single points in def2-TZVPD in PySCF, on ωB97X-D3(BJ) structures (or in a few cases ωB97X-V's) that the learned potential OrbMol-v2 proposed, with harmonic thermal terms. Each is one reaction of free molecules in the gas, which was listed by rule, and the pair may react faster in another way. Against measurements on small molecules, ωB97M-V missed three of our five marks. Its reaction enthalpies are off by 7 kJ/mol on average (8%) in 27 cases with no transition metal, which passed, and by 20 (24%) in 14 with one, which missed. Its 16 rates of abstraction are off threefold on average, which passed. Its 12 other rates are off twentyfold, and their changes between like cases by 106%, which missed. The worst are its only two of transition metals: Ti(NMe2)4 with NH3 is ten million times too slow, for no known reason, and Fe(CO)4 with H2, which changes spin, 20,000 times too fast. Its 20 activation energies are off by 7 kJ/mol (42%), which missed. In that order CCSD(T), which lacks that Ti case, is off by 6%, 16%, elevenfold, eightfold and 21%. Four more cases have no calculated rate. Nearly all the rates are of silanes and germanes, and none is of Mo, W, Ru, Rh or Ir, nor of an exchange between centres, a silylation, an addition to an oxo or a transfer of O."], "members": [{"member": "HfH2(CH3O)2 + AlH3 → HfH3(CH3O) + AlH2(CH3O)", "note": "Its own record has doubts.", "ωB97M-V": -59.2, "PW6B95-D3(BJ)": -70.6, "PBE0-D3(BJ)": -68.8, "r²SCAN-D4": -69.0}, {"member": "HfH2(CH3O)2 + H2 → HfH3(CH3O) + CH3OH", "ωB97M-V": 139.1, "PW6B95-D3(BJ)": 140.7, "PBE0-D3(BJ)": 126.7, "r²SCAN-D4": 127.7}, {"member": "HfH2(CH3O)2 + SiH4 → HfH3(CH3O) + SiH3OCH3", "ωB97M-V": 57.0, "PW6B95-D3(BJ)": 53.3, "PBE0-D3(BJ)": 51.5, "r²SCAN-D4": 51.8}], "agreement": {"margin": 4.0, "all methods": {"on_each_member's_sign": {"agree": 3, "disagree": 0}, "on_each_pair's_order": {"agree": 3, "disagree": 0}}, "PW6B95-D3(BJ) against ωB97M-V": {"on_each_member's_sign": {"agree": 3, "disagree": 0}, "on_each_pair's_order": {"agree": 3, "disagree": 0}, "mean_difference": -4.5, "mean_absolute_difference_as_percent_of_the_mean_size": 6.5, "mean_absolute_difference_in_changes_between_members_as_percent_of_their_mean_size": 6.6}, "PBE0-D3(BJ) against ωB97M-V": {"on_each_member's_sign": {"agree": 3, "disagree": 0}, "on_each_pair's_order": {"agree": 3, "disagree": 0}, "mean_difference": -9.17, "mean_absolute_difference_as_percent_of_the_mean_size": 10.8, "mean_absolute_difference_in_changes_between_members_as_percent_of_their_mean_size": 3.5}, "r²SCAN-D4 against ωB97M-V": {"on_each_member's_sign": {"agree": 3, "disagree": 0}, "on_each_pair's_order": {"agree": 3, "disagree": 0}, "mean_difference": -8.8, "mean_absolute_difference_as_percent_of_the_mean_size": 10.3, "mean_absolute_difference_in_changes_between_members_as_percent_of_their_mean_size": 3.1}}}]}